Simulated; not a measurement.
{"formula": "Sc2NiIr3", "space_group": "R-3m", "property": "orbital make-up of the electronic states", "method": {"name": "r²SCAN, with Löwdin's projections of the states", "program": "our DFT code", "known_error": "In our tests on 61 crystals, our DFT code and VASP agreed within 0.05 eV on a centre and 1 point on a share nine times in ten, but another choice of orbitals often changes a share by 10 to 60% of itself, and typically moves a centre by 0.1 eV, or by 0.3 for an early metal's d and 0.7 for a metal's p."}, "notes": ["Our DFT code projects the states on free atoms' orbitals, made orthogonal by Löwdin's method, and our own script averages over energy, so counts and shares are approximate.", "A shell's centre is the mean energy of the middle 80% of its filled states, over all its element's atoms, and its marks are the means around their 10% and 90% points. Its count includes its share of the bonds, so a formally empty shell has one too.", "Energies are from the Fermi level, and states are counted down to −12 eV, or −17 for Sc 3d. A shell may have gaps between its marks, so its centre is a mean and needn't be a level. Weight in a distant band can pull a mark far out, and the centre too.", "Densities of states are of both spins, and are converged to about 5%, except beside narrow peaks and in dips. Those at the Fermi level are averaged over about 0.1 eV, so beside a steep edge they take in its tail.", "The rest of the states lies in shells that aren't named, such as most elements' outer s, or in no orbital, as between the atoms. Most metals' empty p shells aren't projected on, so their neighbours' counts and shares take in part of that weight.", "The d shell of Sc is wide enough to take in part of the neighbours' states, so its weight in the filled states and at the Fermi level can be too high.", "These states are calculated without spin–orbit coupling, which would split Ir 5d."], "structure": {"cell": {"a": 5.239, "c": 11.904}, "sites": [["Sc", "6c", 0, 0, 0.3738], ["Ni", "3a", 0, 0, 0], ["Ir", "9d", 0.5, 0, 0.5]], "relaxed_in": "r²SCAN", "starting_structure": "a guess, made by putting other elements into a known structure and scaling its cell"}, "values": {"filled_shells": {"Sc 3d": {"electrons_per_atom": 1.8, "centre_eV": -2.66, "lower_mark_eV": -5.3, "upper_mark_eV": -0.5}, "Ni 3d": {"electrons_per_atom": 8.8, "centre_eV": -2.23, "lower_mark_eV": -4.3, "upper_mark_eV": -0.9}, "Ir 5d": {"electrons_per_atom": 8.0, "centre_eV": -3.35, "lower_mark_eV": -5.6, "upper_mark_eV": -0.8}}, "states_at_the_fermi_level_per_eV_per_atom": 0.74, "mean_states_per_eV_per_atom_in_ranges_from_the_fermi_level": {"−1.5 to 0 eV": 1.06, "−0.3 to 0 eV": 0.64, "0 to 0.3 eV": 0.81, "0 to 1.5 eV": 0.79}, "shares_at_the_fermi_level_percent": {"Ir 5d": 44, "Sc 3d": 24, "Ni 3d": 18, "the rest": 14}, "states_at_the_fermi_level_per_eV_per_atom_of_its_element": {"Sc 3d": 0.53, "Ni 3d": 0.81, "Ir 5d": 0.65}}, "ground_state": {"method": "r²SCAN", "program": "our DFT code", "energy_above_hull_meV_per_atom": 8, "magnetic_order": "none"}, "notes_on_the_results": {"notes": ["Within 1.5 eV of the Fermi level the density of states, per eV and atom and averaged over about 0.1 eV, is highest (1.80) at −1.25 eV. Within 1.5 eV of the Fermi level it is lowest (0.43) at +1.05 eV."]}, "run_times": {"this_property": ["Our DFT code, r²SCAN single point with density of states (6 atoms, 9×9×9 k-mesh, 16×16×16 k-mesh for the density of states): 10 s on 16 vCPUs (AMD EPYC)."]}}